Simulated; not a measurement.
{"reaction": "MoO2I2 + SiH4 → MoO(SiH3)(OH)I2", "what": "Addition in the gas: the H–SiH3 bond of SiH4 adds across Mo=O, with SiH3 going to Mo.", "about": "One reaction of two uncharged molecules in the gas. The first is a precursor for atomic layer or chemical vapour deposition, a fragment of one or the product of its earlier exchanges, and the other a co-reactant, etchant, by-product or radical that it may meet. Such reactions run where doses overlap, and are only analogues of those on a surface. The reaction was listed by rule, so the same pair may react faster in another way, and its molecules may never have been made. Each is taken as a monomer, though some, such as BH3 and many of Al's, dimerise. Formulas show which atoms are joined, and no multiple bonds.", "method": {"program": "PySCF 2.15.1, in Gaussian basis sets with density fitting. Elements beyond Kr have scalar-relativistic core potentials, and lighter ones no relativity.", "search": "The learned potential OrbMol-v2 searched each molecule's shapes, conformers and spins. It sought the path from random guesses with the bonds half made, and by drawing the free molecules together, and followed each saddle down on both sides. Isomers of one complex are taken to interconvert freely.", "structures": "The lowest few forms of each molecule and the lowest path's saddles were relaxed in ωB97X-D3(BJ), in def2-TZVP with def2-SVP on C and H. So were that path's intermediates, and the reactants' complex and the deepest one where the potential binds them by over 34 kJ/mol, in one whole spin. That functional also gave the harmonic vibrations (by finite differences), the dipoles, the Mayer bond orders and the Hirshfeld charges, whose free atoms are spherical, spin-restricted Hartree–Fock ones.", "energies": "Single points on those structures in def2-TZVPD, with no counterpoise correction. ωB97M-V is the main method, and each molecule has the spin that is lowest in it. Open shells are unrestricted, and so is a singlet saddle, pair's complex or molecule with a partly filled d shell, where ωB97X-D3(BJ) finds that lower. Those states were tested for stability only in that functional, from which the others start. The d⁰ molecules of Cr, Ru and Os were tested too, unless a doubt says otherwise, but are taken as open shells only where all four functionals prefer that by 8 kJ/mol or more, since exact exchange favours it. Other singlet molecules are restricted and untested. r²SCAN has no exact exchange, and usually puts barriers too low. Spin–orbit coupling is left out, but for the levels of free O, OH and halogen atoms, which are from separate first-order PBE0 runs in our DFT code.", "CCSD(T)": "On restricted Hartree–Fock orbitals with a frozen core, in def2-TZVPP, plus MP2's change on going to def2-QZVPP. It isn't extrapolated to a complete basis. Transition metals' outer s and p shells, and the d shells of Ga to Br and In to I, are correlated in these valence bases with no counterpoise correction, which overbinds their saddles and complexes (by up to 26 kJ/mol, or 39%, in a few tests in MP2).", "thermal_terms": "Ideal gases at 1 bar, of rigid rotors with unscaled harmonic vibrations, each in one conformer. The entropy of modes under about 100 cm⁻¹ is damped by Grimme's formula. All the methods share these terms.", "rates": "Transition-state theory from the free reactants over each saddle, with Eckart's tunnelling. That is in series with their meeting, as hard spheres 5 Å across, and with the products' parting, by detailed balance with such a meeting (or for a single product, with its falling apart at kT/h). They're forward rates, in the limit of high pressure, with any complex in a steady state. An error of 10 kJ/mol changes one eightfold at 300 °C. The shared entropies' error can be tenfold too, and isn't in the spread."}, "known_errors": ["Against measurements on small molecules, ωB97M-V missed three of our five marks. Its reaction enthalpies are off by 7 kJ/mol on average (8%) in 27 cases with no transition metal, which passed, and by 20 (24%) in 14 with one, which missed. Its 16 rates of abstraction are off threefold on average, which passed. Its 12 other rates are off twentyfold, and their changes between like cases by 106%, which missed. The worst are its only two of transition metals: Ti(NMe2)4 with NH3 is ten million times too slow, for no known reason, and Fe(CO)4 with H2, which changes spin, 20,000 times too fast. Its 20 activation energies are off by 7 kJ/mol (42%), which missed. In that order CCSD(T), which lacks that Ti case, is off by 6%, 16%, elevenfold, eightfold and 21%. Four more cases have no calculated rate. Nearly all the rates are of silanes and germanes, and none is of Mo, W, Ru, Rh or Ir, nor of an exchange between centres, a silylation, an addition to an oxo or a transfer of O.", "In 47 random cases with a rate, most of them small, a separate search from other random starts gave one over ten times higher in 1 (2%), by 300,000 times, and over ten times lower in 2.", "DFT refines only the potential's lowest saddle for a stage, unless that fails. "], "molecules": {"MoO2I2": {"spin": "singlet", "charges_e": ["Mo +0.75"], "dipole_D": 1.74, "symmetry_number": 2}, "SiH4": {"spin": "singlet", "reacting_bonds": ["H–Si 1.48 Å, order 0.96"], "dipole_D": 0.0, "symmetry_number": 12}, "MoO(SiH3)(OH)I2": {"spin": "singlet", "reacting_bonds": ["Mo–Si 2.59 Å, order 0.84", "H–O 0.97 Å, order 0.93"], "charges_e": ["Mo +0.65"], "dipole_D": 1.66, "symmetry_number": 1}}, "the_parted_bond_in_the_product": "H–Si 4.65 Å, order 0.00", "reaction_enthalpy_at_298_K_kJ_mol": {"ωB97M-V": 21.2, "PW6B95-D3(BJ)": 24.9, "PBE0-D3(BJ)": 19.9, "r²SCAN-D4": 50.3, "CCSD(T)": 39.7, "range": "30.4 kJ/mol, 97% of their mean size", "signs": "agree"}, "of_which_zero_point_kJ_mol": 13.8, "reaction_entropy_at_298_K_J_mol_K": -135.4, "ωB97M-V_reaction_free_energy_at_1_bar_kJ_mol": {"100 °C": 72.0, "200 °C": 85.5, "300 °C": 98.8, "400 °C": 111.8}, "paths": [{"whole_spin": "singlet", "tries": 192, "path": "The lowest found. A lower one may exist.", "stages": [{"saddle_between": "the reactants' complex and the product, by descents in DFT", "imaginary_mode_cm-1": "1448i", "enthalpy_over_the_free_reactants_at_298_K_kJ_mol": {"ωB97M-V": 172.6, "PW6B95-D3(BJ)": 164.5, "PBE0-D3(BJ)": 153.2, "r²SCAN-D4": 168.5, "CCSD(T)": 171.6, "range": "19.4 kJ/mol, 12% of their mean size", "signs": "agree"}, "of_which_zero_point_kJ_mol": 0.5, "entropy_at_298_K_J_mol_K": -142.6, "parting": ["H–Si 1.86 Å, order 0.27"], "forming": ["Mo–Si 2.73 Å, order 0.65", "H–O 1.29 Å, order 0.38"], "other_bonds_between_the_two": ["Mo–H 1.84 Å, order 0.26"], "charge_on_the_first_reactants_atoms_e": -0.11, "structure_Å": "Mo 0.00 0.00 0.00; I -1.12 1.57 -1.86; I -2.35 -1.11 0.13; O 1.23 -1.21 -0.36; O 0.24 0.69 1.49; Si 1.89 1.79 -0.84; H 1.69 -0.06 -0.71; H 3.21 1.53 -0.20; H 1.27 2.95 -0.19; H 2.06 1.91 -2.30"}]}], "rates": {"°C": [100, 200, 300, 400], "log10_rate_constant_cm3_per_molecule_and_s": {"ωB97M-V": [-37.3, -32.3, -29.0, -26.6], "PW6B95-D3(BJ)": [-36.1, -31.4, -28.2, -25.9], "PBE0-D3(BJ)": [-34.6, -30.2, -27.2, -25.1], "r²SCAN-D4": [-36.7, -31.9, -28.6, -26.2], "CCSD(T)": [-37.1, -32.2, -28.9, -26.5], "range": [2.7, 2.1, 1.8, 1.5]}, "ωB97M-V_log10_chance_per_collision": [-27.9, -23.0, -19.7, -17.3], "ωB97M-V_limited_at_300_°C_by": "a saddle", "ωB97M-V_tunnelling_factor_at_the_highest_saddle": [5.9, 2.6, 1.9, 1.5]}, "doubts": ["A single product has to lose its energy in collisions, so at a reactor's low pressure the rate can be far lower, or the product may fall apart in another way."], "run_times": ["search over shapes, conformers and spins, with the learned potential OrbMol-v2, 3 runs (5 to 10 atoms): 13 to 34 s each on 4 vCPUs (AMD EPYC, Intel Xeon).", "ωB97X-D3(BJ) relaxations and vibrations, and single points in four functionals, in PySCF, 2 runs (5 to 10 atoms): 438 to 2,138 s each on 8 vCPUs (AMD EPYC).", "ωB97X-D3(BJ) relaxations and vibrations, and single points in four functionals, in PySCF (5 atoms): 24 s on 4 vCPUs (AMD EPYC).", "search for a reaction's path, with the learned potential OrbMol-v2, 2 runs (10 atoms): 192 to 398 s each on 16 vCPUs (AMD EPYC).", "ωB97X-D3(BJ) saddle search and vibrations, and single points in four functionals, in PySCF (10 atoms): 1,987 s on 8 vCPUs (AMD EPYC).", "CCSD(T) in a triple-zeta basis, and MP2 in that and a quadruple-zeta one, in PySCF, 2 runs (10 atoms): 2,763 to 3,536 s each on 16 vCPUs (AMD EPYC).", "CCSD(T) in a triple-zeta basis, and MP2 in that and a quadruple-zeta one, in PySCF (5 atoms): 1,362 s on 8 vCPUs (AMD EPYC).", "CCSD(T) in a triple-zeta basis, and MP2 in that and a quadruple-zeta one, in PySCF (5 atoms): 38 s on 4 vCPUs (AMD EPYC)."]}